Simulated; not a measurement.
{"property": "cleavage with guests", "host": "Cu", "host_structure": "fcc", "plane": "(1 0 0)", "guest": "Ga on Cu sites", "coverage": "3.92 per nm², which is 1 in 4 of the plane's own cells", "series": ["The cleavage of fcc Cu on (1 0 0), with guests on Cu sites, 1 in 4 cells", "The cleavage of fcc Cu on (1 0 0), with Ga on Cu sites"], "definition": "The guests lie in an ordered sheet at the cut. The work of separation is the energy to part the crystal at a cut, per unit area, and so is the sum of the two new faces' energies. The rigid one moves the two sides apart with no atom relaxed, and the traction is its slope with the opening. The relaxed work's change for each guest is the guest's energy on the new face less that in the crystal, which is the segregation energy in Rice and Wang's theory of embrittlement. A negative one weakens the crystal. The number of guests is fixed, as in a fast fracture, and every cell is neutral. The relaxed work takes them from their lowest form in the crystal to their lowest on a face, and the rigid one parts the crystal as it has relaxed around them. The rigid values are those of one cut. The cut one layer further along, or one that leaves the guests on the other half, can be weaker. Other defects of the same atoms in the crystal, such as an interstitial guest beside a vacancy, weren't searched, and may be lower. The z axis is the plane's normal, so a slab's upper face is (1 0 0).", "method": "r²SCAN in VASP 6.6.1 (a patched build), on 32 sites that are 14.3 Å thick, in a cell of 5.05 × 5.05 Å, with about 12.5 Å of vacuum once they're apart. The learned potential PET-MAD ranked the plane's cuts, of which r²SCAN's lowest was taken, and searched the clean faces for a reconstruction in this cell. It then relaxed the guest from the faces' outermost Cu sites, and from each sort of Cu site in the crystal, in 22 relaxations. r²SCAN relaxed the lowest forms, and every value and structure here is DFT's. In the crystal the plane's lattice and the cell's lean were held, and its height relaxed on the coarser mesh, so the traction at no opening isn't quite zero. The guest was given no moment of its own in its relaxations. Proposed forms in which a layer peels off, or a whole dense plane of a clean face slides onto other sites, were left out, since in a metastable crystal they begin another phase. The slab's middle, with 8 of its atoms, was held as in the crystal. The rest was relaxed on 36 k-points, and the energy is on 121 k-points, with Methfessel–Paxton smearing of 0.3 eV and, where its faces differ, a dipole correction. A relaxation had that only if the slab has a gap and its two vacuum levels differ by over 1 eV. The closed cell has the same points in the plane, and its cut was opened by lengthening its third vector, with fewer points along that as it opens, which can move the curve's tail by up to 3% of the work. All values are from plane waves to 600 eV and the PAW datasets Cu_GW and Ga_h. Stresses were corrected for the basis's Pulay stress. The clean cells were run without spin. PBEsol, RPBE and r²SCAN+rVV10 repeated the key energies, and the traction at r²SCAN's peak, as single points on its structures, strained to their own lattices, but for r²SCAN+rVV10, which is on r²SCAN's. The other functionals had the starting moments of r²SCAN's magnetic states, and tried no others. Bader's charges are from critic2. Neighbours are listed out to 3.08 Å, or to 1.22 times the nearest one's distance if that is more, and gaps are those on the k-mesh. There is no spin–orbit coupling, zero-point motion or temperature.", "known_errors": "On the cases calculated so far, the main method missed its check against published measurements, most of them taken from abstracts or at second hand: against solutes' measured enthalpies of segregation to elements' surfaces, the sign was right in 63 of 69. The size was off by 85% (0.33 eV) at the median of 30, and typically 1.7 times the measured one, and the order was right in 87% of the pairs whose measurements differ by over 30%. In a few tests, a finer k-mesh, a thicker slab or single points in a second code, our DFT code, moved a guest's change in the relaxed work by about 0.01 eV, or under 1% of its cell's work. A harder search of 9 random cases moved none by over 0.01 eV. Those forms are included, but a face, or a guest on a site, may have a lower one too. The changes in the rigid work and the traction depend far more on the guest's form, and on how it lies to the cut: with N in AlN, two equally low forms give the first as 0.0 and −1.0 eV. ", "change_in_the_relaxed_work_eV_per_guest": {"r2SCAN": -0.45, "PBEsol": -0.44, "RPBE": -0.34, "r2SCAN+rVV10": -0.48}, "agreement_on_that_change": "The methods agree on the sign. They span 0.14 eV, or 33% of their mean size.", "change_in_the_relaxed_work_percent": {"r2SCAN": -8.1, "PBEsol": -7.6, "RPBE": -8.1, "r2SCAN+rVV10": -7.4}, "change_in_the_rigid_work_eV_per_guest": {"r2SCAN": -0.42, "PBEsol": -0.41, "RPBE": -0.32, "r2SCAN+rVV10": -0.44}, "change_in_the_peak_traction_percent": {"r2SCAN": -8.0, "PBEsol": -7.4, "RPBE": -7.1, "r2SCAN+rVV10": -7.5}, "agreement_on_the_traction's_change": "The methods agree on the sign. They span 0.9 percentage points, or 12% of their mean size.", "relaxed_work_of_separation_J_per_m2": {"with_guests": {"r2SCAN": 3.2, "PBEsol": 3.37, "RPBE": 2.29, "r2SCAN+rVV10": 3.77}, "clean": {"r2SCAN": 3.48, "PBEsol": 3.64, "RPBE": 2.49, "r2SCAN+rVV10": 4.07}}, "peak_traction_GPa": {"with_guests": {"r2SCAN": 21.7, "PBEsol": 23.1, "RPBE": 16.9, "r2SCAN+rVV10": 23.4}, "clean": {"r2SCAN": 23.5, "PBEsol": 24.9, "RPBE": 18.2, "r2SCAN+rVV10": 25.2}}, "cut": {"bonds_broken_in_the_cell": "16 Cu–Cu of 2.53 Å", "outermost_atoms": "4 Cu on both faces", "gap_between_its_atomic_planes_ang": 1.79}, "perfect_crystal_r2SCAN": {"space_group": "Fm-3m (225)", "conventional_cell_to_which_the_indices_refer": {"a_ang": 3.573}, "atoms": [{"element": "Cu", "neighbours_ang": "12 Cu at 2.527", "bader_charge_e": 0.0}]}, "guest_in_the_crystal_r2SCAN": {"distance_from_the_cut's_middle_ang": 0.92, "neighbours_ang": "4 Cu at 2.527, 8 Cu at 2.566", "bader_charge_e": 0.28, "expansion_along_the_normal_ang": 0.12, "starts_on_the_coarser_mesh": [{"start": "one of the search's", "ended": "as the one given"}], "structure": {"cell_ang": [[5.053, 0.0, 0.0], [0.0, 5.053, 0.0], [0.0, 0.0, 14.418]], "atoms_ang": ["Cu 1.269 1.269 0.934", "Cu 2.527 2.527 2.731", "Cu 3.790 3.790 4.520", "Cu 5.053 5.053 6.308", "Cu 6.317 6.317 8.095", "Cu 7.580 7.580 9.884", "Cu 8.838 8.838 11.682", "Cu 1.269 3.785 0.934", "Cu 2.527 5.053 2.728", "Cu 3.790 6.317 4.520", "Cu 5.053 7.580 6.308", "Cu 6.317 8.843 8.095", "Cu 7.580 10.107 9.888", "Cu 8.838 11.376 11.682", "Cu 10.107 12.634 13.517", "Cu 3.785 1.269 0.934", "Cu 5.053 2.527 2.728", "Cu 6.317 3.790 4.520", "Cu 7.580 5.053 6.308", "Cu 8.843 6.317 8.095", "Cu 10.107 7.580 9.888", "Cu 11.376 8.838 11.682", "Cu 12.634 10.107 13.517", "Cu 3.785 3.785 0.934", "Cu 5.053 5.053 2.738", "Cu 6.317 6.317 4.520", "Cu 7.580 7.580 6.308", "Cu 8.843 8.843 8.095", "Cu 10.107 10.107 9.878", "Cu 11.376 11.376 11.682", "Cu 12.634 12.634 13.517", "Ga 10.107 10.107 13.517"]}}, "guest_on_a_face_r2SCAN": {"face": "upper", "height_over_the_host's_outermost_atom_ang": 0.1, "neighbours_ang": "4 Cu at 2.529, 4 Cu at 2.590", "bader_charge_e": 0.17, "work_function_eV": 4.54, "starts_on_the_coarser_mesh": [{"start": "one of the search's", "ended": "as the one given"}], "structure": {"cell_ang": [[5.053, 0.0, 0.0], [0.0, 5.053, 0.0], [0.0, 0.0, 25.0]], "atoms_ang": ["Cu 1.264 1.264 6.295", "Cu 2.527 2.527 8.024", "Cu 3.790 3.790 9.819", "Cu 5.053 5.053 11.610", "Cu 6.317 6.317 13.397", "Cu 7.580 7.580 15.172", "Cu 8.839 8.839 16.970", "Cu 1.264 3.790 6.295", "Cu 2.527 5.053 8.024", "Cu 3.790 6.317 9.819", "Cu 5.053 7.580 11.610", "Cu 6.317 8.844 13.397", "Cu 7.580 10.107 15.190", "Cu 8.839 11.375 16.970", "Cu 10.107 12.634 18.737", "Cu 3.790 1.264 6.295", "Cu 5.053 2.527 8.024", "Cu 6.317 3.790 9.819", "Cu 7.580 5.053 11.610", "Cu 8.843 6.317 13.397", "Cu 10.107 7.580 15.190", "Cu 11.375 8.839 16.970", "Cu 12.634 10.107 18.737", "Cu 3.790 3.790 6.295", "Cu 5.053 5.053 8.023", "Cu 6.317 6.317 9.819", "Cu 7.580 7.580 11.610", "Cu 8.843 8.844 13.397", "Cu 10.107 10.107 15.192", "Cu 11.375 11.375 16.970", "Cu 12.634 12.634 18.720", "Ga 10.107 10.107 18.839"]}}, "clean_slab_r2SCAN": {"work_function_eV": 4.56, "largest_move_from_the_crystal's_sites_ang": 0.03}, "rigid_opening_with_guests_r2SCAN": {"columns": ["opening_ang", "energy_J_per_m2", "traction_GPa"], "rows": ["0 | 0.0 | 0.72", "0.25 | 0.252 | 16.9", "0.45 | 0.643 | 21.5", "0.55 | 0.86 | 21.7", "0.65 | 1.078 | 21.6", "0.9 | 1.589 | 18.9", "1.4 | 2.344 | 11.4", "2.2 | 2.936 | 4.34", "apart | 3.25 | –"]}, "rigid_opening_clean_r2SCAN": {"columns": ["opening_ang", "energy_J_per_m2", "traction_GPa"], "rows": ["0 | 0.0 | 0.1", "0.25 | 0.249 | 17.7", "0.45 | 0.664 | 22.7", "0.58 | 0.967 | 23.5", "0.65 | 1.13 | 23.3", "0.9 | 1.684 | 20.7", "1.4 | 2.515 | 12.8", "2.2 | 3.167 | 4.8", "apart | 3.513 | –"]}, "run_times": ["r²SCAN relaxation of the crystal, in VASP (1 atoms): 227 s on 16 vCPUs (AMD EPYC).", "a search of cuts and their faces on the learned potential PET-MAD (8 atoms): 60 s on 16 vCPUs (AMD EPYC).", "r²SCAN relaxation of a slab, in VASP (8 atoms): 139 s on 16 vCPUs (AMD EPYC).", "r²SCAN relaxation of a slab, from a shake, in VASP (8 atoms): 301 s on 16 vCPUs (AMD EPYC).", "a search of faces in a wider cell on the learned potential PET-MAD (32 atoms): 388 s on 16 vCPUs (AMD EPYC).", "r²SCAN relaxation of a slab, in VASP, 2 runs (32 atoms): 767 to 986 s each on 32 vCPUs (AMD EPYC).", "r²SCAN relaxation of a slab, from a shake, in VASP (32 atoms): 2,096 s on 32 vCPUs (AMD EPYC).", "a search of a guest's sites on the learned potential PET-MAD (32 atoms): 85 s on 16 vCPUs (Intel Xeon).", "r²SCAN single point of the closed cell, in VASP, 3 runs (32 atoms): 682 to 1,020 s each on 32 vCPUs (AMD EPYC, Intel Xeon).", "r²SCAN single point of a slab, in VASP, 4 runs (32 atoms): 613 to 1,284 s each on 32 vCPUs (AMD EPYC, Intel Xeon).", "r²SCAN single point of a partly opened cut, in VASP, 14 runs (32 atoms): 439 to 1,088 s each on 32 vCPUs (AMD EPYC, Intel Xeon).", "PBEsol relaxation of the crystal, in VASP (1 atoms): 38 s on 16 vCPUs (AMD EPYC).", "PBEsol single point of the closed cell, in VASP, 2 runs (32 atoms): 482 to 617 s each on 32 vCPUs (AMD EPYC).", "PBEsol single point of a slab, in VASP, 4 runs (32 atoms): 446 to 600 s each on 32 vCPUs (AMD EPYC, Intel Xeon).", "PBEsol single point of a partly opened cut, in VASP, 2 runs (32 atoms): 408 to 432 s each on 32 vCPUs (AMD EPYC).", "RPBE relaxation of the crystal, in VASP (1 atoms): 43 s on 16 vCPUs (AMD EPYC).", "RPBE single point of the closed cell, in VASP, 2 runs (32 atoms): 410 to 453 s each on 32 vCPUs (AMD EPYC, Intel Xeon).", "RPBE single point of a slab, in VASP, 4 runs (32 atoms): 546 to 761 s each on 32 vCPUs (AMD EPYC, Intel Xeon).", "RPBE single point of a partly opened cut, in VASP, 2 runs (32 atoms): 307 to 341 s each on 32 vCPUs (Intel Xeon).", "r²SCAN+rVV10 single point of the closed cell, in VASP, 2 runs (32 atoms): 829 to 1,317 s each on 32 vCPUs (AMD EPYC, Intel Xeon).", "r²SCAN+rVV10 single point of a slab, in VASP, 4 runs (32 atoms): 971 to 1,453 s each on 32 vCPUs (AMD EPYC, Intel Xeon).", "r²SCAN+rVV10 single point of a partly opened cut, in VASP, 2 runs (32 atoms): 972 to 1,017 s each on 32 vCPUs (AMD EPYC).", "r²SCAN relaxation of the crystal with its guest, in VASP (32 atoms): 795 s on 32 vCPUs (AMD EPYC)."]}